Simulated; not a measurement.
{"title": "Diffusion of S through fcc Co, as an interstitial", "series": ["Light impurities in fcc Co, between the sites", "S in elemental metals, between the sites"], "method": "Plane-wave PAW DFT in VASP 6.6.1, in a neutral periodic cell of the ideal crystal, of fixed size, with no spin–orbit coupling. The crystal is treated as wholly ferromagnetic, even above its Curie point, and RPBE leads since r²SCAN overstates such metals' magnetism. No other magnetic order was tried. The learned potentials PET-OMat-S 1.0 and PET-MAD-S 1.6 proposed structures and shaped the optimiser's steps, and give none of the values. RPBE relaxed them with quicker settings: a coarse 2×2×2 k-mesh, a smearing of 0.2 eV, a cutoff of 400 eV, and softer PAW datasets, some with fewer semicore shells. Those also gave the guest's force constants, by central differences with the host held still. Its final energies are single points at 500 eV, with the recommended or harder datasets, on a 6×6×6 mesh in the coarse mesh's density (Harris's energy), extrapolated from a smearing of 0.1 eV to none. For those each structure was given any symmetry that it had within 0.1 Å, and stretched to those datasets' lattice, which was relaxed at 800 eV. r²SCAN and PBEsol gave single points at those structures on the coarse mesh, stretched to each one's own lattice, and take RPBE's correction for the mesh and its force constants. Each relaxed its own gases and elements.", "search": "Between them the potentials found 9 forms and tried 36 paths. RPBE's runs on those that could matter numbered 4 for single points, 1 for relaxations and 2 for searches for saddles. Each new saddle that converged was followed down to its ends. Twenty random cases were searched again, harder and from another seed but with the same potentials. They gave no path that was over 0.02 eV (1%) lower. The guest may push out a host atom that stays near, but the crystal has no other defect. In a real film, grain boundaries are often much faster than the lattice.", "definitions": "A migration barrier is the highest saddle of the lowest path found on which the guest can travel without end in those directions, over its lowest form. Directions are on the conventional cell's three axes. The diffusivity is a lone interstitial's, from harmonic transition-state theory for each hop found, summed over the crystal's network of them. It counts only the guest's own vibrations, and leaves out the host's, tunnelling, recrossing, expansion, melting and changes of phase. The theory fails where a barrier is under a few kT, and an error of 0.1 eV is 0.75 decades at 400 °C. The activation energy and D₀ are those of the tangent to ln D against 1/kT. The permeability is the interstitials' steady flux times a film's thickness, with 1 bar of each named gas on one side and no guest on the other. It assumes a dilute solution, surfaces in equilibrium with the gases, and that no compound of the guest forms, so under a reactive gas it's only a coefficient, to be scaled down to the guest's real activity. A relaxation volume is the defect's swelling of the crystal at a fixed shape: the rise in the cell's pressure times its volume, over the bulk modulus for an even scaling of the perfect crystal. A free crystal's can differ much where the crystal is anisotropic or its atoms shift under pressure, and a small one even in sign. The strain energy is roughly what the even swelling would release, and hasn't been taken off.", "known_errors": "We found no sound measurement for this sort of guest and host, so these values are unchecked. In tests, a still finer mesh moved barriers by up to 0.04 eV (3%) in eight cases, harder datasets at 600 eV by up to 0.01 eV (1%) in six, and a self-consistent density by as much in five. The fine mesh's own correction can be 0.2 eV (about 10%), so the path that the coarse one chose may not be quite the lowest. The cell's size wasn't tested. Relaxation volumes come from the coarse mesh, and were up to 12% off for five interstitials, and probably about 20% for copper's vacancy, though one doubtful test gave 50%. A hop that seemed to lie well under the highest had only one single point, which can miss its top.", "host": {"name": "fcc Co", "structure": "face-centred cubic", "space_group": "Fm-3m (225)", "RPBE lattice constants, Å": [3.554, 3.554, 3.554], "RPBE bulk modulus, under a uniform stretch with no relaxation, GPa": 189, "supercell": "108 sites, about 10 Å or more from their images", "moment, μB per atom": {"RPBE": 1.71, "r²SCAN": 1.88, "PBEsol": 1.6}}, "traps": "In RPBE, a vacancy binds this guest by 2.64 eV. With vacancies in equilibrium, RPBE has only about 10^-10 of the guests as interstitials at 400 °C. So a measured diffusivity would be that much lower, unless the guest moves faster with vacancies, which wasn't calculated. Such traps lower the effective diffusivity, but not the steady permeation by interstitials.", "values": {"migration barrier in all three dimensions, eV": {"static": {"RPBE": 1.3, "r²SCAN": 1.05, "PBEsol": 1.41}, "with zero-point energies": {"RPBE": 1.28, "r²SCAN": 1.03, "PBEsol": 1.39}}, "agreement": "RPBE, r²SCAN and PBEsol put the lowest static barrier from 1.05 to 1.41 eV, a spread of 28% of RPBE's value.", "diffusivity": {"log₁₀ D, with D in m²/s": {"100 °C": {"RPBE": -23.0, "r²SCAN": -19.7, "PBEsol": -24.6}, "400 °C": {"RPBE": -15.2, "r²SCAN": -13.4, "PBEsol": -16.1}, "800 °C": {"RPBE": -11.6, "r²SCAN": -10.4, "PBEsol": -12.1}}, "activation energy at 400 °C, eV": {"RPBE": 1.3, "r²SCAN": 1.05, "PBEsol": 1.41}, "log₁₀ D₀ at 400 °C, with D₀ in m²/s": {"RPBE": -5.5, "r²SCAN": -5.5, "PBEsol": -5.5}}, "log₁₀ of the permeability, in atoms m⁻¹ s⁻¹": {"under S₂": {"100 °C": {"RPBE": -18.7, "r²SCAN": -28.8, "PBEsol": -10.6}, "400 °C": {"RPBE": -2.3, "r²SCAN": -7.9, "PBEsol": 2.2}, "800 °C": {"RPBE": 5.4, "r²SCAN": 1.9, "PBEsol": 8.2}}, "under H₂S and H₂": {"100 °C": {"RPBE": -26.0, "r²SCAN": -36.7, "PBEsol": -20.5}, "400 °C": {"RPBE": -5.3, "r²SCAN": -11.3, "PBEsol": -2.3}, "800 °C": {"RPBE": 4.4, "r²SCAN": 0.7, "PBEsol": 6.3}}}}, "the lowest form, in RPBE": {"form": "The guest lies 1.78 Å from the nearest site, which is one of Co.", "guest's nearest atoms' distances, Å": {"Co": [2.05, 2.05, 2.05, 2.05, 2.05, 2.05]}, "guest's Bader charge, e": -0.71, "guest's Bader volume, Å³": 11.9, "guest's moment, μB": -0.02, "change in the cell's moment, μB": -4.6, "quanta of the guest's vibrations, meV": [52, 52, 52], "relaxation volume, Å³": 15.3, "strain energy of the fixed cell, eV": 0.11, "atoms around the guest (x y z from it, Å)": "Co 0.00 0.00 -2.05; Co 0.00 0.00 2.05; Co -2.05 0.00 0.00; Co 2.05 0.00 0.00; Co 0.00 -2.05 0.00; Co 0.00 2.05 0.00; Co -1.81 -1.81 -1.81; Co -1.81 1.81 -1.81; Co 1.81 -1.81 -1.81; Co 1.81 1.81 -1.81; Co -1.81 -1.81 1.81; Co -1.81 1.81 1.81; Co 1.81 -1.81 1.81; Co 1.81 1.81 1.81"}, "the highest saddle for travel in all three dimensions, in RPBE": {"on a hop in which": "the guest moves 2.51 Å", "form": "The guest lies 1.35 Å from the nearest site, which is one of Co.", "guest's nearest atoms' distances, Å": {"Co": [1.96, 1.96, 2.06, 2.06]}, "guest's Bader charge, e": -0.54, "guest's Bader volume, Å³": 12.4, "guest's moment, μB": -0.02, "change in the cell's moment, μB": -4.1, "quanta of the guest's vibrations across the path, meV": [46, 63], "relaxation volume, Å³": 17.4, "strain energy of the fixed cell, eV": 0.15, "atoms around the guest (x y z from it, Å)": "Co -1.27 -0.79 -1.27; Co 1.27 -0.79 1.27; Co 0.98 1.52 -0.98; Co -0.98 1.52 0.98; Co 0.89 -2.28 -0.89; Co -0.89 -2.28 0.89; Co 2.67 -0.49 -0.88; Co 0.88 -0.49 -2.67; Co -0.88 -0.49 2.67; Co -2.67 -0.49 0.88; Co -2.69 1.30 -0.92; Co -0.92 1.30 -2.69; Co 0.92 1.30 2.69; Co 2.69 1.30 0.92; Co -0.92 3.10 -0.92; Co 0.92 3.10 0.92"}, "path": {"about": "These hops can be repeated without end, with any steps between forms that differ by under 0.35 Å, which are taken to have no barrier and aren't listed. Energies here are RPBE's with the quicker settings, which can be 0.1 eV or more off, over form A, which is the lowest. A form with no energy wasn't fully relaxed in DFT, and its shape may be a learned potential's.", "forms": {"A": {"energy, eV": 0.0, "form": "The guest lies 1.78 Å from the nearest site, which is one of Co.", "guest's nearest atoms' distances, Å": {"Co": [2.05, 2.05, 2.05, 2.05, 2.05, 2.05]}}, "B": {"energy, eV": null, "form": "The guest lies 1.51 Å from the nearest site, which is one of Co.", "guest's nearest atoms' distances, Å": {"Co": [2.0, 2.0, 2.01, 2.01]}}}, "hops": [{"from": "A", "to": "B", "in which": "the guest moves 1.52 Å", "top, eV": 1.34}, {"from": "B", "to": "A", "in which": "the guest moves 1.52 Å", "top, eV": 1.34}]}, "run_times": ["a perfect crystal, relaxed in r²SCAN in VASP, 2 runs (1 to 2 atoms): 142 to 189 s each on 32 vCPUs (AMD EPYC, Intel Xeon).", "a perfect crystal, relaxed in PBEsol in VASP, 2 runs (1 to 2 atoms): 55 to 140 s each on 32 vCPUs (AMD EPYC).", "a perfect crystal, relaxed in RPBE in VASP, 3 runs (1 to 2 atoms): 42 to 172 s each on 32 vCPUs (AMD EPYC).", "a reference gas, relaxed in r²SCAN in VASP, with its vibrations, 3 runs (2 to 3 atoms): 197 to 384 s each on 16 vCPUs (AMD EPYC).", "a reference gas, relaxed in PBEsol in VASP, with its vibrations, 3 runs (2 to 3 atoms): 159 to 232 s each on 16 vCPUs (AMD EPYC).", "a reference gas, relaxed in RPBE in VASP, with its vibrations, 3 runs (2 to 3 atoms): 90 to 222 s each on 16 vCPUs (AMD EPYC, Intel Xeon).", "single points in RPBE in VASP, with Bader charges by critic2, and RPBE's levels on the fine mesh, 4 runs (108 to 109 atoms): 2,041 to 5,217 s each on 32 vCPUs (AMD EPYC, Intel Xeon).", "a r²SCAN single point in VASP, on the coarse mesh, 4 runs (108 to 109 atoms): 3,872 to 5,236 s each on 16 vCPUs (AMD EPYC).", "a PBEsol single point in VASP, on the coarse mesh, 4 runs (108 to 109 atoms): 1,353 to 2,451 s each on 16 vCPUs (AMD EPYC, Intel Xeon).", "a search for forms and paths with the learned potential PET-OMat-S 1.0, which only proposes structures (109 atoms): 164 s on 8 vCPUs (Intel Xeon).", "a search for forms and paths with the learned potential PET-MAD-S 1.6, which only proposes structures (109 atoms): 773 s on 8 vCPUs (Intel Xeon).", "the choice of the next runs, with any further paths from the learned potential PET-OMat-S 1.0, 4 runs: 2 to 4 s each on 4 vCPUs (AMD EPYC, Intel Xeon).", "a RPBE single point in VASP, to screen a proposed structure, 4 runs (109 atoms): 1,056 to 1,468 s each on 16 vCPUs (AMD EPYC, Intel Xeon).", "a RPBE relaxation in VASP, with the guest's force constants (109 atoms): 3,711 s on 32 vCPUs (AMD EPYC).", "a RPBE search for a saddle in VASP, with the guest's force constants and a descent to its ends, 2 runs (109 atoms): 6,484 to 15,221 s each on 32 vCPUs (AMD EPYC)."]}